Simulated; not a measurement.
{"material": "P-3m1 Mg₃Sb₂(0001) on P2₁/m Y₂S₃(10-1)", "family": "junctions of semiconductors and insulators", "design": {"substrate": "Y2S3", "film": "Mg3Sb2", "fit": 1}, "method": "One abrupt interface between two stoichiometric slabs in vacuum, at 0 K, with the film strained to the substrate. Indices are on the axes of each space group's standard setting. Each crystal was relaxed beforehand in r²SCAN+rVV10 in VASP. The learned potential PET-MAD ranked its faces and endings, and with D3 chose the arrangement, and but for magnetic metals and some other magnets set the film's thinning and inner displacements and each slab's far face, which DFT holds as they are. r²SCAN+rVV10 in our DFT code (PAW, 480 eV, dipole correction) relaxed up to 6 Å on each side of the interface, and the same atoms of each slab alone, for up to three pairs of endings. The values are those of the pair with the highest work of separation less the cost of its two cuts, which is the potential's less what the bare slabs gain in DFT. Band edges are those of the unstrained bulk crystals in HSE06, plus any spin–orbit shift from r²SCAN in VASP, lined up by the atoms' potentials in each slab's middle, and followed to the interface along any field there.", "check_against_measurements": {"summary": "The valence offsets were compared with published measurements on 103 pairs, whatever face was measured, and the conduction offsets on 40, many of them derived from measured gaps. They were 0.91 and 0.93 eV off (root mean square). Half of the valence offsets were within 0.38 eV, but 19 missed by over 1 eV, and the worst by 3.9 eV. Sorted afterwards, those with a face that is said to be made neutral by a partly filled plane, or with a warning of a field, did no better than predicting no change, and those with a gap of over 6 eV were about 1.2 eV off. The work and the dipole are unchecked. About a fifth of the library was added after this comparison: most of its magnets, ordered alloys and semimetals, every crystal of over 24 atoms, and those with Pr, Nd or a noble gas.", "properties": {"valence offset": {"bar": "missed, with a mean error in a change of 0.92 eV, against a bar of 0.35 and 1.76 for predicting no change", "least_change_taken_as_resolved": "0.95 eV"}, "conduction offset": {"bar": "missed, with a mean error in a change of 0.70 eV, against a bar of 0.35 and 1.42 for predicting no change", "least_change_taken_as_resolved": "0.95 eV"}}}, "warnings": ["Only those faces of Y₂S₃ that have small cells were tried, so it may have one of lower energy.", "Nothing tests how far the two crystals would react in time, or whether this interface could be grown. Other faces, endings or oxygen contents can give very different values."], "caution": "Some of these results are doubtful; see the notes after them.", "substrate": {"formula": "Y2S3", "space_group": "P2_1/m", "lattice_lengths_A": [10.176, 4.015, 17.565], "face": "(10-1)", "cells_in_the_ending": 1, "outer_planes_before_relaxing": "YS, S at 0.5 Å, Y at 1.6 Å, YS₂ at 2.2 Å", "on_the_relaxed_bare_face": "each element's outermost atom lies at a depth of 0.0 Å for S and 0.3 Å for Y", "hse06_gap_eV": 2.34, "r2scan_rvv10_gap_without_spin_orbit_coupling_eV": 1.82, "spin_orbit_coupling_included": true, "bare_ionisation_energy_eV": 5.63, "bare_electron_affinity_eV": 3.29}, "film": {"formula": "Mg3Sb2", "space_group": "P-3m1", "lattice_lengths_A": [4.559, 4.559, 7.203], "face": "(0001)", "cells_in_the_ending": 1, "outer_planes_before_relaxing": "Mg, Sb at 1.0 Å, Mg at 2.6 Å", "on_the_relaxed_bare_face": "each element's outermost atom lies at a depth of 0.0 Å for Mg and 0.6 Å for Sb", "note": "The lattice lengths are the unstrained crystal's, and the bare levels the strained film's.", "hse06_gap_eV": 0.52, "r2scan_rvv10_gap_without_spin_orbit_coupling_eV": 0.54, "spin_orbit_coupling_included": true, "bare_ionisation_energy_eV": 4.1, "bare_electron_affinity_eV": 3.58}, "fit": "8 cells of Mg₃Sb₂(0001) on 2 of Y₂S₃(10-1), with [1-100] along [010], in 152.0 Å² and 280 atoms; the film is strained by +3.8% and +1.7% in the plane and −1.5% along its normal", "values": {"valence_offset_eV": 1.83, "conduction_offset_eV": 0.0, "work_of_separation_J_per_m2": 0.66, "shortest_distance_across_A": 2.47, "interface_dipole_eV": 0.3, "alignment": "between types I and II, as the two conduction edges are nearly level"}, "standard_errors": {}, "definitions": {"valence_offset_eV": "The film's valence edge less the substrate's.", "conduction_offset_eV": "The film's conduction edge less the substrate's.", "work_of_separation_J_per_m2": "The energy to part the interface into two relaxed slabs, with the film still strained.", "shortest_distance_across_A": "The shortest distance between an atom of the substrate and one of the film.", "interface_dipole_eV": "How far joining raises the film's levels against the substrate's, from where a common vacuum level puts them."}, "search": ["the learned potential PET-MAD, with D3's dispersion, relaxed 32 placings of 2 pairs of endings, and has a work of separation of 0.78 J/m² for this one", "Y₂S₃ ends, before relaxing and in one cell of its face, in YS, S at 0.5 Å, Y at 1.6 Å, YS₂ at 2.2 Å", "Mg₃Sb₂ ends, before relaxing and in one cell of its face, in Mg, Sb at 1.0 Å, Mg at 2.6 Å"], "other_endings": ["in the same DFT with Y₂S₃ ending in S, Y at 0.7 Å, YS at 1.6 Å, S at 2.3 Å (the cut goes through a plane of S₂, and leaves it partly filled, with S), which ranks 0.07 J/m² behind: valence offset +1.53 eV, conduction offset −0.30 eV, dipole −0.06 eV and work of separation 0.47 J/m², with a bare ionisation energy of 5.69 eV for Y₂S₃ and Mg–S nearest across (its joined cell's furthest atom, of Mg, moved 1.71 Å; less sure, for a rearranged joined cell and a rearranged bare slab)"], "bonding": "shortest distance across 2.47 Å (Mg–S, the film's atom first); contacts within 1.17 times their covalent radii and 0.7 Å of both atoms' shortest: Mg–S 5.3 per nm² at 2.47–2.70 Å, Sb–Y 3.9 per nm² at 3.09–3.38 Å, Mg–Y 1.3 per nm² at 3.28–3.52 Å", "structure": {"cell_A": [[8.029, 0.0, 0.0], [0.0, 18.925, 0.0], [0.0, 0.0, 60.48]], "symbols": "S Y S Y S S Y S Y S S S Y Y S S Y Y S S S Y S Y S S Y S Y S S Y S Y S S Y S Y S S S Y Y S S Y Y S S S Y S Y S S Y S Y S S Y S Y S S Y S Y S S S Y Y S S Y Y S S S Y S Y S S Y S Y S S Y S Y S S Y S Y S S S Y Y S S Y Y S S S Y S Y S S Y S Y S Mg Sb Mg Sb Mg Mg Sb Mg Sb Mg Mg Sb Mg Sb Mg Mg Sb Mg Sb Mg Mg Sb Mg Sb Mg Mg Sb Mg Sb Mg Mg Sb Mg Sb Mg Mg Sb Mg Sb Mg Mg Sb Mg Sb Mg Mg Sb Mg Sb Mg Mg Sb Mg Sb Mg Mg Sb Mg Sb Mg Mg Sb Mg Sb Mg Mg Sb Mg Sb Mg Mg Sb Mg Sb Mg Mg Sb Mg Sb Mg Mg Sb Mg Sb Mg Mg Sb Mg Sb Mg Mg Sb Mg Sb Mg Mg Sb Mg Sb Mg Mg Sb Mg Sb Mg Mg Sb Mg Sb Mg Mg Sb Mg Sb Mg Mg Sb Mg Sb Mg Mg Sb Mg Sb Mg Mg Sb Mg Sb Mg Mg Sb Mg Sb Mg Mg Sb Mg Sb Mg Mg Sb Mg Sb Mg Mg Sb Mg Sb Mg Mg Sb Mg Sb Mg Mg Sb Mg Sb Mg", "substrate_atoms": 120, "positions_from_the_learned_potential_A": [[1.0, 8.21, 6.84], [1.0, 5.6, 7.14], [1.01, 2.93, 6.98], [3.01, 9.57, 8.19], [3.01, 5.48, 8.67], [1.0, 11.36, 8.52], [3.01, 2.66, 8.8], [1.01, 16.11, 9.68], [1.0, 13.51, 10.22], [1.0, 3.48, 10.54], [3.01, 8.26, 10.55], [3.01, 0.63, 10.74], [3.01, 5.32, 11.4], [3.01, 16.86, 11.33], [3.01, 14.17, 11.76], [1.0, 11.51, 12.12], [1.0, 8.86, 12.24], [1.01, 1.39, 12.48], [1.0, 6.22, 12.88], [1.0, 17.56, 13.24], [3.01, 3.36, 13.28], [3.01, 12.32, 13.71], [3.01, 9.43, 14.13], [1.0, 4.34, 14.99], [3.01, 14.82, 15.03], [1.0, 1.39, 15.28], [1.0, 16.45, 15.74], [1.0, 12.08, 15.81], [1.0, 9.36, 16.11], [1.0, 6.74, 16.31], [3.01, 4.09, 16.82], [3.01, 1.47, 17.02], [3.01, 17.67, 17.31], [3.01, 13.31, 17.39], [3.01, 9.44, 17.84], [1.0, 14.94, 18.1], [3.01, 6.49, 18.14], [1.0, 1.4, 19.0], [1.0, 17.44, 19.42], [1.0, 7.47, 19.84], [3.01, 12.19, 19.89], [3.0, 4.55, 20.24], [3.01, 9.4, 20.55], [2.99, 1.95, 20.9], [3.01, 18.19, 21.07], [0.94, 15.52, 21.39], [1.04, 12.84, 21.72], [1.01, 5.47, 21.77], [1.0, 10.24, 22.27], [0.99, 2.45, 22.64], [3.01, 7.39, 22.48], [3.01, 16.1, 22.85], [3.02, 13.51, 23.43], [1.07, 8.33, 24.15], [2.99, 17.98, 24.78], [1.13, 5.63, 24.54], [0.87, 0.99, 24.98], [3.12, 9.04, 25.8], [2.99, 5.11, 26.28], [2.79, 2.56, 25.87], [5.02, 8.21, 6.84], [5.02, 5.6, 7.14], [5.02, 2.93, 6.98], [7.02, 9.57, 8.19], [7.03, 5.48, 8.67], [5.01, 11.36, 8.52], [7.03, 2.66, 8.8], [5.02, 16.11, 9.68], [5.01, 13.51, 10.22], [5.02, 3.48, 10.54], [7.03, 8.26, 10.55], [7.03, 0.63, 10.74], [7.03, 5.32, 11.4], [7.03, 16.86, 11.33], [7.02, 14.17, 11.76], [5.02, 11.51, 12.12], [5.02, 8.86, 12.24], [5.02, 1.39, 12.48], [5.02, 6.22, 12.88], [5.02, 17.56, 13.24], [7.03, 3.36, 13.28], [7.03, 12.32, 13.71], [7.03, 9.43, 14.13], [5.02, 4.34, 14.99], [7.03, 14.82, 15.03], [5.02, 1.39, 15.28], [5.02, 16.45, 15.74], [5.02, 12.08, 15.81], [5.02, 9.36, 16.11], [5.02, 6.74, 16.31], [7.03, 4.09, 16.82], [7.03, 1.47, 17.02], [7.03, 17.67, 17.31], [7.03, 13.31, 17.39], [7.03, 9.44, 17.84], [5.02, 14.94, 18.1], [7.03, 6.49, 18.14], [5.02, 1.4, 19.0], [5.02, 17.44, 19.42], [5.02, 7.47, 19.84], [7.03, 12.19, 19.89], [7.04, 4.55, 20.24], [7.04, 9.4, 20.55], [7.01, 1.95, 20.9], [7.03, 18.21, 21.08], [5.06, 15.51, 21.36], [5.0, 12.85, 21.71], [5.02, 5.44, 21.76], [5.04, 10.25, 22.22], [4.99, 2.52, 22.61], [7.06, 7.34, 22.5], [7.0, 16.17, 22.93], [7.03, 13.54, 23.66], [5.04, 8.3, 24.02], [6.81, 18.21, 24.68], [4.9, 5.57, 24.52], [4.93, 1.22, 25.05], [7.05, 8.32, 25.92], [7.03, 5.55, 26.06], [6.97, 2.77, 25.88], [4.45, 11.06, 53.64], [5.75, 8.69, 53.08], [3.18, 8.69, 51.35], [4.54, 11.05, 49.81], [5.86, 8.68, 48.84], [4.54, 11.05, 46.9], [5.86, 8.69, 45.94], [3.19, 8.69, 44.33], [4.54, 11.05, 42.71], [5.86, 8.68, 41.75], [4.54, 11.05, 39.81], [5.86, 8.69, 38.85], [3.19, 8.69, 37.24], [4.54, 11.05, 35.62], [5.86, 8.68, 34.66], [4.54, 11.05, 32.72], [5.86, 8.65, 31.7], [3.98, 10.03, 29.91], [5.51, 11.37, 28.0], [5.12, 8.67, 27.35], [4.45, 15.79, 53.64], [5.75, 13.42, 53.08], [3.18, 13.42, 51.35], [4.54, 15.78, 49.81], [5.86, 13.42, 48.84], [4.54, 15.78, 46.9], [5.86, 13.42, 45.94], [3.19, 13.42, 44.33], [4.54, 15.78, 42.71], [5.86, 13.42, 41.75], [4.54, 15.78, 39.81], [5.86, 13.42, 38.85], [3.19, 13.42, 37.24], [4.54, 15.78, 35.62], [5.86, 13.42, 34.66], [4.54, 15.78, 32.72], [5.85, 13.37, 31.74], [4.03, 13.67, 29.17], [5.63, 15.4, 27.72], [7.1, 13.53, 26.2], [0.43, 13.42, 53.64], [1.74, 11.06, 53.08], [7.19, 11.05, 51.35], [0.53, 13.42, 49.81], [1.84, 11.05, 48.84], [0.53, 13.42, 46.9], [1.84, 11.05, 45.94], [7.21, 11.05, 44.33], [0.53, 13.42, 42.71], [1.84, 11.05, 41.75], [0.53, 13.42, 39.81], [1.84, 11.05, 38.85], [7.21, 11.05, 37.24], [0.53, 13.42, 35.62], [1.84, 11.05, 34.66], [0.53, 13.42, 32.72], [1.84, 11.02, 31.67], [7.09, 11.09, 30.34], [1.69, 13.9, 27.32], [2.78, 11.28, 27.08], [4.45, 1.59, 53.64], [5.75, 18.15, 53.08], [3.18, 18.15, 51.35], [4.54, 1.59, 49.81], [5.86, 18.15, 48.84], [4.54, 1.59, 46.9], [5.86, 18.15, 45.94], [3.19, 18.15, 44.33], [4.54, 1.59, 42.71], [5.86, 18.15, 41.75], [4.54, 1.59, 39.81], [5.86, 18.15, 38.85], [3.19, 18.15, 37.24], [4.54, 1.59, 35.62], [5.86, 18.15, 34.66], [4.54, 1.59, 32.72], [5.82, 18.13, 31.86], [3.27, 18.25, 30.29], [4.95, 0.88, 28.41], [6.59, 17.84, 27.15], [0.43, 18.15, 53.64], [1.74, 15.79, 53.08], [7.19, 15.78, 51.35], [0.53, 18.15, 49.81], [1.84, 15.78, 48.84], [0.53, 18.15, 46.9], [1.84, 15.78, 45.94], [7.21, 15.78, 44.33], [0.53, 18.15, 42.71], [1.84, 15.78, 41.75], [0.53, 18.15, 39.81], [1.84, 15.78, 38.85], [7.21, 15.78, 37.24], [0.53, 18.15, 35.62], [1.84, 15.78, 34.66], [0.53, 18.15, 32.72], [1.86, 15.85, 31.65], [0.2, 15.52, 29.12], [1.16, 18.33, 28.08], [3.04, 16.39, 26.83], [4.45, 6.33, 53.64], [5.75, 3.96, 53.08], [3.18, 3.96, 51.35], [4.54, 6.32, 49.81], [5.86, 3.95, 48.84], [4.54, 6.32, 46.9], [5.86, 3.96, 45.94], [3.19, 3.96, 44.33], [4.54, 6.32, 42.71], [5.86, 3.95, 41.75], [4.54, 6.32, 39.81], [5.86, 3.96, 38.85], [3.19, 3.96, 37.24], [4.54, 6.32, 35.62], [5.86, 3.95, 34.66], [4.54, 6.32, 32.72], [5.84, 3.94, 31.75], [3.22, 4.17, 30.47], [4.92, 6.01, 28.5], [6.33, 3.26, 28.35], [0.43, 3.96, 53.64], [1.74, 1.59, 53.08], [7.19, 1.59, 51.35], [0.53, 3.95, 49.81], [1.84, 1.59, 48.84], [0.53, 3.96, 46.9], [1.84, 1.59, 45.94], [7.21, 1.59, 44.33], [0.53, 3.96, 42.71], [1.84, 1.59, 41.75], [0.53, 3.96, 39.81], [1.84, 1.59, 38.85], [7.21, 1.59, 37.24], [0.53, 3.96, 35.62], [1.84, 1.59, 34.66], [0.53, 3.96, 32.72], [1.83, 1.66, 31.63], [7.4, 0.53, 29.96], [0.86, 4.66, 28.52], [2.28, 1.96, 28.26], [0.43, 8.69, 53.64], [1.74, 6.33, 53.08], [7.19, 6.32, 51.35], [0.53, 8.69, 49.81], [1.84, 6.32, 48.84], [0.53, 8.69, 46.9], [1.84, 6.32, 45.94], [7.21, 6.32, 44.33], [0.53, 8.69, 42.71], [1.84, 6.32, 41.75], [0.53, 8.69, 39.81], [1.84, 6.32, 38.85], [7.21, 6.32, 37.24], [0.53, 8.69, 35.62], [1.84, 6.32, 34.66], [0.53, 8.69, 32.72], [1.81, 6.31, 31.88], [7.13, 6.17, 30.4], [1.28, 9.69, 28.99], [2.3, 7.08, 29.24]], "relaxed_positions_A": [[1.0, 8.21, 6.84], [1.0, 5.6, 7.14], [1.01, 2.93, 6.98], [3.01, 9.57, 8.19], [3.01, 5.48, 8.67], [1.0, 11.36, 8.52], [3.01, 2.66, 8.8], [1.01, 16.11, 9.68], [1.0, 13.51, 10.22], [1.0, 3.48, 10.54], [3.01, 8.26, 10.55], [3.01, 0.63, 10.74], [3.01, 5.32, 11.4], [3.01, 16.86, 11.33], [3.01, 14.17, 11.76], [1.0, 11.51, 12.12], [1.0, 8.86, 12.24], [1.01, 1.39, 12.48], [1.0, 6.22, 12.88], [1.0, 17.56, 13.24], [3.01, 3.36, 13.28], [3.01, 12.32, 13.71], [3.01, 9.43, 14.13], [1.0, 4.34, 14.99], [3.01, 14.82, 15.03], [1.0, 1.39, 15.28], [1.0, 16.45, 15.74], [1.0, 12.08, 15.81], [1.0, 9.36, 16.11], [1.0, 6.74, 16.31], [3.01, 4.09, 16.82], [3.01, 1.47, 17.02], [3.01, 17.67, 17.31], [3.01, 13.31, 17.39], [3.01, 9.44, 17.84], [1.0, 14.94, 18.1], [3.01, 6.49, 18.14], [1.0, 1.4, 19.0], [1.0, 17.44, 19.42], [1.0, 7.47, 19.84], [3.01, 12.19, 19.89], [3.0, 4.54, 20.21], [3.01, 9.4, 20.57], [2.99, 1.95, 20.92], [3.01, 18.18, 21.06], [0.95, 15.51, 21.37], [1.03, 12.84, 21.76], [1.01, 5.46, 21.79], [1.0, 10.23, 22.27], [0.98, 2.47, 22.64], [3.0, 7.36, 22.46], [3.01, 16.1, 22.87], [3.02, 13.52, 23.46], [1.08, 8.34, 24.2], [2.95, 17.96, 24.8], [1.12, 5.65, 24.55], [0.87, 0.98, 25.05], [3.24, 9.18, 25.61], [3.01, 5.18, 26.27], [2.81, 2.64, 25.75], [5.02, 8.21, 6.84], [5.02, 5.6, 7.14], [5.02, 2.93, 6.98], [7.02, 9.57, 8.19], [7.03, 5.48, 8.67], [5.01, 11.36, 8.52], [7.03, 2.66, 8.8], [5.02, 16.11, 9.68], [5.01, 13.51, 10.22], [5.02, 3.48, 10.54], [7.03, 8.26, 10.55], [7.03, 0.63, 10.74], [7.03, 5.32, 11.4], [7.03, 16.86, 11.33], [7.02, 14.17, 11.76], [5.02, 11.51, 12.12], [5.02, 8.86, 12.24], [5.02, 1.39, 12.48], [5.02, 6.22, 12.88], [5.02, 17.56, 13.24], [7.03, 3.36, 13.28], [7.03, 12.32, 13.71], [7.03, 9.43, 14.13], [5.02, 4.34, 14.99], [7.03, 14.82, 15.03], [5.02, 1.39, 15.28], [5.02, 16.45, 15.74], [5.02, 12.08, 15.81], [5.02, 9.36, 16.11], [5.02, 6.74, 16.31], [7.03, 4.09, 16.82], [7.03, 1.47, 17.02], [7.03, 17.67, 17.31], [7.03, 13.31, 17.39], [7.03, 9.44, 17.84], [5.02, 14.94, 18.1], [7.03, 6.49, 18.14], [5.02, 1.4, 19.0], [5.02, 17.44, 19.42], [5.02, 7.47, 19.84], [7.03, 12.19, 19.89], [7.04, 4.54, 20.21], [7.05, 9.39, 20.56], [7.02, 1.95, 20.93], [7.03, 18.19, 21.08], [5.06, 15.51, 21.35], [5.0, 12.85, 21.74], [5.02, 5.42, 21.75], [5.04, 10.24, 22.19], [5.0, 2.51, 22.61], [7.1, 7.32, 22.46], [7.0, 16.15, 22.95], [7.01, 13.53, 23.68], [5.06, 8.26, 23.96], [6.81, 18.18, 24.72], [4.94, 5.53, 24.49], [4.93, 1.2, 25.09], [6.96, 8.33, 25.84], [7.03, 5.59, 26.11], [6.97, 2.79, 25.86], [4.49, 11.23, 53.71], [5.79, 8.87, 53.16], [3.22, 8.86, 51.43], [4.58, 11.23, 49.89], [5.9, 8.86, 48.92], [4.58, 11.23, 46.98], [5.9, 8.86, 46.02], [3.23, 8.86, 44.4], [4.58, 11.23, 42.79], [5.9, 8.86, 41.83], [4.58, 11.23, 39.89], [5.9, 8.86, 38.93], [3.23, 8.86, 37.31], [4.58, 11.23, 35.69], [5.9, 8.86, 34.73], [4.58, 11.23, 32.79], [5.86, 8.82, 31.78], [3.58, 10.02, 30.01], [5.41, 11.38, 28.17], [5.05, 8.74, 27.35], [4.49, 15.96, 53.71], [5.79, 13.6, 53.16], [3.22, 13.59, 51.43], [4.58, 15.96, 49.89], [5.9, 13.59, 48.92], [4.58, 15.96, 46.98], [5.9, 13.59, 46.02], [3.23, 13.59, 44.4], [4.58, 15.96, 42.79], [5.9, 13.59, 41.83], [4.58, 15.96, 39.89], [5.9, 13.59, 38.93], [3.23, 13.59, 37.31], [4.58, 15.96, 35.69], [5.9, 13.59, 34.73], [4.58, 15.96, 32.79], [5.91, 13.57, 31.77], [3.94, 13.64, 29.3], [5.44, 15.44, 27.73], [6.88, 13.41, 26.34], [0.47, 13.6, 53.71], [1.78, 11.23, 53.16], [7.23, 11.23, 51.43], [0.57, 13.59, 49.89], [1.88, 11.23, 48.92], [0.57, 13.59, 46.98], [1.88, 11.23, 46.02], [7.25, 11.23, 44.4], [0.57, 13.59, 42.79], [1.88, 11.23, 41.83], [0.57, 13.59, 39.89], [1.88, 11.23, 38.93], [7.25, 11.23, 37.31], [0.57, 13.59, 35.69], [1.88, 11.23, 34.73], [0.57, 13.59, 32.79], [1.86, 11.27, 31.92], [7.43, 10.83, 30.18], [1.45, 13.83, 27.6], [2.64, 11.24, 27.13], [4.49, 1.77, 53.71], [5.79, 18.33, 53.16], [3.22, 18.33, 51.43], [4.58, 1.76, 49.89], [5.9, 18.32, 48.92], [4.58, 1.77, 46.98], [5.9, 18.33, 46.02], [3.23, 18.33, 44.4], [4.58, 1.77, 42.79], [5.9, 18.32, 41.83], [4.58, 1.77, 39.89], [5.9, 18.33, 38.93], [3.23, 18.33, 37.31], [4.58, 1.77, 35.69], [5.9, 18.32, 34.73], [4.58, 1.77, 32.79], [5.85, 18.31, 31.94], [3.26, 18.33, 30.32], [4.97, 0.9, 28.44], [6.62, 17.8, 27.23], [0.47, 18.33, 53.71], [1.78, 15.96, 53.16], [7.23, 15.96, 51.43], [0.57, 18.32, 49.89], [1.88, 15.96, 48.92], [0.57, 18.33, 46.98], [1.88, 15.96, 46.02], [7.25, 15.96, 44.4], [0.57, 18.33, 42.79], [1.88, 15.96, 41.83], [0.57, 18.33, 39.89], [1.88, 15.96, 38.93], [7.25, 15.96, 37.31], [0.57, 18.33, 35.69], [1.88, 15.96, 34.73], [0.57, 18.33, 32.79], [1.87, 16.02, 31.73], [-0.32, 14.92, 29.6], [1.16, 18.46, 28.09], [2.81, 16.33, 26.96], [4.49, 6.5, 53.71], [5.79, 4.14, 53.16], [3.22, 4.13, 51.43], [4.58, 6.5, 49.89], [5.9, 4.13, 48.92], [4.58, 6.5, 46.98], [5.9, 4.13, 46.02], [3.23, 4.13, 44.4], [4.58, 6.5, 42.79], [5.9, 4.13, 41.83], [4.58, 6.5, 39.89], [5.9, 4.13, 38.93], [3.23, 4.13, 37.31], [4.58, 6.5, 35.69], [5.9, 4.13, 34.73], [4.58, 6.5, 32.79], [5.88, 4.13, 31.82], [3.22, 4.22, 30.59], [4.99, 6.01, 28.5], [6.36, 3.27, 28.34], [0.47, 4.14, 53.71], [1.78, 1.77, 53.16], [7.23, 1.77, 51.43], [0.57, 4.13, 49.89], [1.88, 1.76, 48.92], [0.57, 4.13, 46.98], [1.88, 1.77, 46.02], [7.25, 1.77, 44.4], [0.57, 4.13, 42.79], [1.88, 1.76, 41.83], [0.57, 4.13, 39.89], [1.88, 1.77, 38.93], [7.25, 1.77, 37.31], [0.57, 4.13, 35.69], [1.88, 1.76, 34.73], [0.57, 4.13, 32.79], [1.86, 1.8, 31.74], [7.46, 0.62, 30.01], [0.92, 4.58, 28.54], [2.37, 2.04, 28.14], [0.47, 8.87, 53.71], [1.78, 6.5, 53.16], [7.23, 6.5, 51.43], [0.57, 8.86, 49.89], [1.88, 6.49, 48.92], [0.57, 8.86, 46.98], [1.88, 6.5, 46.02], [7.25, 6.5, 44.4], [0.57, 8.86, 42.79], [1.88, 6.49, 41.83], [0.57, 8.86, 39.89], [1.88, 6.5, 38.93], [7.25, 6.5, 37.31], [0.57, 8.86, 35.69], [1.88, 6.49, 34.73], [0.57, 8.86, 32.79], [1.84, 6.47, 31.95], [7.2, 6.42, 30.39], [1.18, 9.28, 28.57], [2.35, 6.98, 29.22]], "largest_force_eV_per_A": 0.059}, "notes_on_the_results": {"warnings": ["The joined cell has rearranged, moving an atom of Mg in Mg₃Sb₂ by 1.7 Å, and another search could end elsewhere.", "Alone, the slab of Mg₃Sb₂ has rearranged, moving an atom of Mg by 2.8 Å. Its bare levels are that slab's, and the work is measured against it."]}, "run_times": ["structure search with the learned potential PET-MAD and D3 (280 atoms): 507 s on 16 vCPUs (AMD EPYC).", "r²SCAN+rVV10 potentials and edges of a bulk crystal in our DFT code, 2 runs (5 to 30 atoms): 9 to 10 s each on 16 vCPUs (AMD EPYC).", "HSE06 band edges of a bulk crystal in our DFT code (30 atoms): 9 s on 60 vCPUs (AMD EPYC).", "HSE06 band edges of a bulk crystal in our DFT code (5 atoms): 8 s on 16 vCPUs (AMD EPYC).", "r²SCAN+rVV10 relaxation of a slab in our DFT code, 5 runs (120 to 280 atoms): 171 to 3,585 s each on 16 vCPUs (AMD EPYC, Intel Xeon).", "r²SCAN+rVV10 single point of a slab in our DFT code, 2 runs (280 atoms): 517 to 644 s each on 60 vCPUs (Intel Xeon).", "r²SCAN+rVV10 single point of a slab in our DFT code, 3 runs (120 to 160 atoms): 81 to 222 s each on 16 vCPUs (AMD EPYC)."]}